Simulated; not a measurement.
{"formula": "VFe4AlSi2", "space_group": "R-3m", "property": "phonon spectrum", "method": {"name": "harmonic phonons by finite displacements in r²SCAN", "program": "The DFT code for the forces and phonopy 4.13 for the interpolation, with our own scripts for the force constants and sums", "known_error": "In our tests of r²SCAN on insulators without moments, the highest optical frequency at Γ, without any longitudinal shift, was typically 1.3% from the measured one (91 crystals) and the entropy at 298 K 1.2% (62), with nine in ten within about 6 and 4%, but one soft polar mode was 30% too low."}, "notes": ["The force constants are from frozen waves at 8 distinct wavevectors, on a superlattice that is at least 15 Å across.", "The LO–TO splitting is from Born charges and ε∞ found by perturbation theory with r²SCAN.", "The optical frequencies at Γ are without the shift of the longitudinal modes.", "The sums over the modes are given whether or not the crystal survives to each temperature, and leave out anharmonicity and thermal expansion.", "An instability between the calculated wavevectors could be missed, as could a weak one to a uniform strain.", "The Debye temperature is that of a Debye spectrum with the same mean frequency, and can lie far from the usual one, which rests on the sound waves.", "The dispersion's lines are in the reciprocal axes of the conventional cell, and run from Γ up to the wave that doubles the primitive cell. A point with * is interpolated, which is least sure for the lowest branches, and can make a real mode imaginary. At ζ = 0 the longitudinal modes have their shift for that direction.", "Wavevectors q are in the reciprocal axes of the conventional cell.", "The remaining notes are on the crystal's structure and ground state.", "In an intermetallic compound, boride, carbide or silicide of a transition metal, the gap in r²SCAN can be too wide as well as too narrow."], "structure": {"cell": {"a": 3.92, "c": 19.24}, "sites": [["V", "3a", 0, 0, 0], ["Fe", "6c", 0, 0, 0.1236], ["Fe", "6c", 0, 0, 0.3732], ["Al", "3b", 0, 0, 0.5], ["Si", "6c", 0, 0, 0.2486]], "relaxed_in": "r²SCAN", "starting_structure": "a guess, made by putting other elements into another crystal's structure, and relaxing or resizing it with learned potentials"}, "values": {"has_imaginary_modes": false, "highest_frequency_cm-1": 484, "optical_frequencies_at_gamma_cm-1": [212, 212, 248, 248, 287, 294, 294, 324, 325, 336, 341, 341, 359, 360, 360, 370, 370, 382, 385, 397, 397], "highest_longitudinal_frequency_at_gamma_cm-1": 455, "frequencies_at_zone_boundary_cm-1": {"q = (0, 0, 3/2)": [120, 120, 130, 130, 190, 213, 285, 285, 297, 310, 310, 312, 312, 314, 349, 364, 364, 368, 368, 391, 398, 398, 431, 435], "q = (1/2, 0, 1/2)": [207, 214, 224, 233, 243, 251, 259, 262, 270, 285, 293, 298, 299, 315, 320, 342, 343, 361, 378, 385, 410, 423, 431, 453], "q = (0, 1/2, 1)": [211, 213, 232, 233, 245, 245, 251, 258, 259, 261, 286, 288, 314, 323, 343, 356, 358, 367, 368, 373, 383, 414, 424, 478]}, "dispersion_cm-1": {"(ζ, 0, 0)": {"ζ = 0": [0, 0, 0, 212, 213, 248, 248, 287, 294, 324, 325, 325, 336, 341, 341, 359, 360, 370, 370, 382, 385, 391, 397, 455], "ζ = 3/8*": [168, 172, 235, 241, 250, 259, 261, 268, 273, 276, 288, 291, 300, 304, 336, 347, 353, 364, 375, 383, 409, 421, 431, 448], "ζ = 3/4": [144, 144, 187, 189, 229, 263, 280, 283, 287, 288, 291, 293, 301, 312, 324, 347, 351, 368, 371, 398, 405, 414, 418, 481], "ζ = 9/8*": [103, 104, 164, 172, 174, 258, 274, 284, 293, 296, 299, 310, 316, 326, 340, 357, 362, 364, 366, 390, 397, 404, 434, 449], "ζ = 3/2": [211, 213, 232, 233, 245, 245, 251, 258, 259, 261, 286, 288, 314, 323, 343, 356, 358, 367, 368, 373, 383, 414, 424, 478]}, "(ζ, ζ, 0)": {"ζ = 0": [0, 0, 0, 212, 213, 248, 248, 287, 294, 324, 325, 325, 336, 341, 341, 359, 360, 370, 370, 382, 385, 391, 397, 455], "ζ = 1/6*": [133, 136, 217, 233, 237, 243, 256, 275, 281, 292, 300, 301, 309, 315, 316, 354, 364, 369, 374, 384, 405, 421, 423, 444], "ζ = 1/4": [185, 187, 234, 251, 259, 260, 264, 272, 274, 283, 287, 289, 293, 303, 307, 342, 371, 378, 380, 382, 413, 413, 429, 433], "ζ = 1/3*": [216, 224, 236, 237, 246, 254, 261, 265, 269, 271, 289, 294, 296, 312, 327, 333, 366, 379, 379, 392, 395, 420, 427, 429], "ζ = 1/2": [211, 213, 232, 233, 245, 245, 251, 258, 259, 261, 286, 288, 314, 323, 343, 356, 358, 367, 368, 373, 383, 414, 424, 478]}, "(0, 0, ζ)": {"ζ = 0": [0, 0, 0, 212, 212, 248, 248, 294, 294, 297, 325, 336, 338, 341, 341, 360, 360, 370, 370, 380, 385, 397, 397, 452], "ζ = 3/8*": [32, 32, 54, 201, 201, 257, 257, 291, 294, 294, 316, 332, 339, 339, 343, 360, 360, 370, 370, 382, 392, 397, 397, 451], "ζ = 3/4*": [64, 64, 107, 179, 179, 272, 272, 272, 295, 295, 306, 324, 332, 332, 347, 362, 362, 369, 369, 386, 398, 398, 405, 448], "ζ = 9/8*": [95, 95, 153, 153, 155, 242, 282, 282, 299, 300, 300, 317, 323, 323, 349, 364, 364, 368, 368, 389, 398, 398, 420, 443], "ζ = 3/2": [120, 120, 130, 130, 190, 213, 285, 285, 297, 310, 310, 312, 312, 314, 349, 364, 364, 368, 368, 391, 398, 398, 431, 435]}}, "density_of_states": {"bin_width_cm-1": 25, "percent_of_modes": [0, 0, 0, 0, 1, 1, 2, 3, 5, 7, 13, 16, 10, 6, 11, 8, 9, 3, 2, 0]}, "mean_frequency_cm-1": 309, "mean_frequency_by_element_cm-1": {"V": 285, "Fe": 281, "Al": 366, "Si": 349}, "debye_temperature_of_the_mean_frequency_K": 593, "widest_gap_cm-1": 0, "zero_point_energy_meV_per_atom": 57.5, "vibrational_free_energy_meV_per_atom": {"50 K": 57, "100 K": 57, "200 K": 50, "298 K": 35, "600 K": -49, "1000 K": -217}, "vibrational_entropy_J_per_K_mol_atoms": {"50 K": 0.3, "100 K": 2.5, "200 K": 10.7, "298 K": 18.2, "600 K": 34.0, "1000 K": 46.3}, "isochoric_heat_capacity_J_per_K_mol_atoms": {"50 K": 0.9, "100 K": 6.8, "200 K": 16.7, "298 K": 20.6, "600 K": 23.8, "1000 K": 24.5}, "isochoric_specific_heat_at_298_K_J_per_g_K": 0.462, "mean_on_site_force_constant_N_per_m": {"V": 262, "Fe": 275, "Al": 222, "Si": 210}, "rms_displacement_along_one_axis_at_298_K_Å": {"V": 0.052, "Fe": 0.05, "Al": 0.056, "Si": 0.057}, "rms_displacement_along_one_axis_at_0_K_Å": {"V": 0.036, "Fe": 0.034, "Al": 0.043, "Si": 0.043}, "rms_displacement_by_axis_at_298_K_Å": {"V": {"c": 0.052, "perpendicular to c": 0.051}, "Fe": {"c": 0.05, "perpendicular to c": 0.049}, "Al": {"c": 0.056, "perpendicular to c": 0.056}, "Si": {"c": 0.057, "perpendicular to c": 0.057}}}, "ground_state": {"method": "r²SCAN", "program": "dft", "energy_above_hull_meV_per_atom": 0, "magnetic_order": "none"}, "notes_on_the_results": {"notes": ["The zone's boundary is listed only where a wave doubles the cell. The softest mode there has 59% of its kinetic energy on Fe, 29% on V and 12% on Si, and moves the atoms mostly perpendicular to c. V moves furthest.", "The spectrum has no gap wider than 6 cm⁻¹."]}, "run_times": {"this_property": ["r²SCAN single point (8 atoms, 864 k-points): 11 s on 4 vCPUs (AMD EPYC).", "r²SCAN single point, 61 runs: from 11 s (8 atoms, 864 k-points) to 3.4 min (32 atoms, 216 k-points) on 16 vCPUs, summing to 95 min.", "r²SCAN DFPT permittivity and Born charges with their ground state (8 atoms, 500 k-points, further k-points of its own for the field's response): 17 s on 16 vCPUs (AMD EPYC).", "phonopy, phonon spectrum and thermal properties from given force constants (8 atoms): 3 s on 4 vCPUs (Intel Xeon).", "phonopy, phonon density of states from given force constants (8 atoms): 2 s on 4 vCPUs (Intel Xeon).", "phonopy, phonon dispersion from given force constants (8 atoms): 1 s on 4 vCPUs (Intel Xeon).", "Together these used 25 vCPU-hours."]}}